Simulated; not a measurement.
{"subject": "Diffusion of C along the Σ17 (410)[001] symmetric tilt boundary of Cu (fcc)", "series": ["Solutes and the host's own atoms diffusing along the Σ17 (410)[001] symmetric tilt boundary of Cu (fcc), in which the moving element changes", "Diffusion of C along grain boundaries of Cu (fcc), in which the boundary changes", "Diffusion of C along the Σ17 (410)[001] symmetric tilt boundary of metals, in which the host changes"], "method": "Plane-wave PAW r²SCAN, at a cutoff of 450 eV, with no spin–orbit coupling, zero-point energy, tunnelling or entropy. The periodic cell has 162 sites and one defect, 9.1 Å from its images. Its size is fixed, as are the atoms at its second boundary, 12.0 Å away. The perfect crystal's cell has 108 sites, and meshes that are about as dense. A learned potential proposed the defect's forms and the hops between them, some of several atoms at once, within about 4.5 Å of the boundary. An optimiser of ours then relaxed on r²SCAN's forces the forms that might be lowest, and the forms and saddles of the lowest routes, aiming at 0.03 eV/Å, on 4 k-points and with a Gaussian smearing of 0.25 eV. Those runs had no spin. Hops in which atoms pass from site to site in a ring round the cell were left out. Each relaxed hop was traced from end to end, in steps that move no atom by more than about 1 Å, so a short one may have no points but its ends and its top. No frequencies were calculated. Each energy is a single point on 32 k-points, with a search for lower electronic states, extrapolated from a smearing of 0.15 eV. There the program solves a few k-points and interpolates to the rest, and the search's trials take a coarser mesh. The other methods are such single points on r²SCAN's deciding structures, on 32 k-points, scaled to their own volume of Cu: PBEsol (390 eV, lengths × 0.9964) and RPBE (390 eV, lengths × 1.0269). Lengths, charges and moments are r²SCAN's. A route is a chain of hops that carries C on without end, at least partly along the named direction, and its migration barrier is its highest point over that defect's lowest form. Each activation energy counts from the lowest state in its own cell, so where the boundary binds the mover it can have a higher one than the crystal and still carry more. An activation energy adds the cost of forming that defect from the lowest state of C in the same cell, with the host's atoms taken from or given to the perfect crystal. C was made to travel only as an interstitial.", "known_errors": "In random cases without a gap, a second search, twice as hard and on another potential, changed the easiest direction's value by 0.03 eV on average (2% of the mean value), and by over 0.1 eV in 4 of 32, and the other direction's by 0.02 eV on average (1% of the mean value), and by over 0.1 eV in 3 of 32. In tests, mostly of metals' grain boundaries, a new search in a cell of about twice the area changed the easiest direction's value by 0.15 eV on average (8% of the mean value), and by over 0.1 eV in 7 of 12, and the other direction's by 0.13 eV on average (6% of the mean value), and by over 0.1 eV in 3 of 11. One ordered boundary or interface at 0 K isn't a real one, which is more disordered and has many routes.", "lab_check": "This sort missed its lab check, of activation energies in metals. Differences between guests in one metal were off by 0.41 eV, or 148% of their measured size. Differences between metals' self-diffusion were off by 0.50 eV, or 54% of their measured size. Most guests' measurements are of the triple product, which includes segregation, and were compared with the route's top over the guest in the perfect crystal. The median of three of our higher-energy boundaries stood for a polycrystal. Each was taken in its easiest direction, though a real polycrystal needs the harder ones too.", "clean_boundary": {"method": "r²SCAN", "crystal": "fcc", "sigma": 17, "disorientation_deg": 28.07, "energy_J_m2": 0.984, "excess_volume_A": 0.25, "work_of_separation_J_m2": 2.79, "roomiest_hole_radius_A": 2.03, "roomiest_hole_radius_in_the_bulk_A": 1.79, "repeat_in_coincidence_cells": 1, "found_by": "A search of 1,750 trials on interatomic potentials, ranked by the learned PET-MAD, varied the grains' slide, the boundary's number of atoms and its repeat, at the crystal's composition. r²SCAN relaxed the lowest candidates, and this is the lowest of those that ended soundly, or the simplest that ties with it."}, "in_the_perfect_crystal": [{"defect": "C on a site", "searched": {"PET-MAD": {"starts": 5, "forms": 1}, "r²SCAN": {"forms": 1}}, "forms": [{"form": "A", "C": {"neighbours_A": {"Cu": [1.89, 1.89, 1.89, 1.89, 2.04]}, "next_atom_beyond_those_A": 2.96, "Voronoi_volume_A3": 9.7, "from_the_nearest_Cu_site_A": 1.55, "Bader_charge_e": -0.89}, "over_the_lowest_form_eV": {"r²SCAN": 0.0}}], "lowest_form_over_the_lowest_state_of_C_here_eV": {"r²SCAN": 1.0, "PBEsol": 1.09, "RPBE": 0.93}}, {"defect": "C as an interstitial", "searched": {"PET-MAD": {"starts": 19, "forms": 1, "paths": 3}, "r²SCAN": {"forms": 1, "paths": 1}}, "forms": [{"form": "A", "C": {"neighbours_A": {"Cu": [1.9, 1.91, 1.91, 1.91, 1.91, 1.91]}, "next_atom_beyond_those_A": 3.13, "Voronoi_volume_A3": 6.9, "Bader_charge_e": -1.01}, "over_the_lowest_form_eV": {"r²SCAN": 0.0}}], "lowest_form_over_the_lowest_state_of_C_here_eV": {"r²SCAN": 0.0, "PBEsol": 0.0, "RPBE": 0.0}, "main_hops": [{"hop": 1, "between_forms": ["A", "A"], "atoms_that_move_A": [["C", 2.53]], "C_at_the_top": {"neighbours_A": {"Cu": [1.78, 1.78, 2.07, 2.07, 2.08, 2.08]}, "next_atom_beyond_those_A": 2.88, "Voronoi_volume_A3": 7.6, "Bader_charge_e": -0.94}, "top_over_its_two_ends_eV": {"r²SCAN": [1.16, 1.16]}, "top_over_the_lowest_form_eV": {"r²SCAN": 1.16}}], "lowest_route_in_any_direction": {"hops_in_a_repeat": 1, "repeat_A": 2.53, "highest_hop": 1, "migration_barrier_eV": {"r²SCAN": 1.16, "PBEsol": 1.2, "RPBE": 1.06}}}], "at_the_boundary": [{"defect": "C on a site", "searched": {"PET-MAD": {"starts": 28, "forms": 12}, "r²SCAN": {"forms": 2}}, "forms": [{"form": "A", "C": {"height_A": 0.02, "neighbours_A": {"Cu": [2.03, 2.04, 2.18, 2.18, 2.19, 2.2, 2.21, 2.22]}, "next_atom_beyond_those_A": 2.97, "Voronoi_volume_A3": 8.6, "from_the_nearest_Cu_site_A": 0.54, "Bader_charge_e": -1.0}, "over_the_lowest_form_eV": {"r²SCAN": 0.0}}, {"form": "B", "C": {"height_A": 1.45, "neighbours_A": {"Cu": [2.02, 2.05, 2.1, 2.13, 2.17, 2.2, 2.38, 2.4]}, "next_atom_beyond_those_A": 3.17, "Voronoi_volume_A3": 9.2, "from_the_nearest_Cu_site_A": 0.42, "Bader_charge_e": -0.97}, "host_atoms_well_off_their_sites": 1, "over_the_lowest_form_eV": {"r²SCAN": 0.02}}], "lowest_form_over_the_lowest_state_of_C_here_eV": {"r²SCAN": 0.8, "PBEsol": 0.74, "RPBE": 0.78}}, {"defect": "C as an interstitial", "searched": {"PET-MAD": {"starts": 81, "forms": 15, "paths": 83}, "r²SCAN": {"forms": 7, "paths": 7, "further_tops_looked_at": 3}}, "forms": [{"form": "A", "C": {"height_A": 0.06, "neighbours_A": {"Cu": [1.95, 1.96, 1.96, 1.97, 1.99, 2.18, 2.32]}, "next_atom_beyond_those_A": 3.4, "Voronoi_volume_A3": 7.6, "Bader_charge_e": -1.05}, "over_the_lowest_form_eV": {"r²SCAN": 0.0}}, {"form": "B", "C": {"height_A": 0.01, "neighbours_A": {"Cu": [2.07, 2.08, 2.09, 2.11, 2.11, 2.12, 2.12, 2.49, 2.5]}, "next_atom_beyond_those_A": 2.96, "Voronoi_volume_A3": 8.1, "Bader_charge_e": -1.0}, "over_the_lowest_form_eV": {"r²SCAN": 0.36}}, {"form": "C", "C": {"height_A": 1.48, "neighbours_A": {"Cu": [1.93, 1.96, 2.03, 2.03, 2.13, 2.24, 2.25]}, "next_atom_beyond_those_A": 2.77, "Voronoi_volume_A3": 8.2, "Bader_charge_e": -0.98}, "over_the_lowest_form_eV": {"r²SCAN": 0.4}}, {"form": "D", "C": {"height_A": 1.67, "neighbours_A": {"Cu": [1.92, 1.92, 1.92, 1.93, 1.93, 1.99]}, "next_atom_beyond_those_A": 2.75, "Voronoi_volume_A3": 7.2, "Bader_charge_e": -1.02}, "over_the_lowest_form_eV": {"r²SCAN": 0.74}}, {"form": "E", "C": {"height_A": 3.51, "neighbours_A": {"Cu": [1.89, 1.9, 1.91, 1.91, 1.93, 1.95]}, "next_atom_beyond_those_A": 3.0, "Voronoi_volume_A3": 7.0, "Bader_charge_e": -1.01}, "over_the_lowest_form_eV": {"r²SCAN": 0.99}}, {"form": "F", "C": {"height_A": 1.61, "neighbours_A": {"Cu": [1.88, 1.91, 2.01, 2.05, 2.06, 2.24, 2.27]}, "next_atom_beyond_those_A": 2.94, "Voronoi_volume_A3": 8.2, "Bader_charge_e": -0.97}, "host_atoms_well_off_their_sites": 1, "over_the_lowest_form_eV": {"r²SCAN": 1.11}}, {"form": "G", "C": {"height_A": 1.64, "neighbours_A": {"Cu": [1.86, 1.86, 1.89, 1.9, 1.94, 1.95]}, "next_atom_beyond_those_A": 2.97, "Voronoi_volume_A3": 6.9, "Bader_charge_e": -1.01}, "over_the_lowest_form_eV": {"r²SCAN": 1.15}}], "lowest_form_over_the_lowest_state_of_C_here_eV": {"r²SCAN": 0.0, "PBEsol": 0.0, "RPBE": 0.0}, "main_hops": [{"hop": 1, "between_forms": ["A", "C"], "atoms_that_move_A": [["C", 2.35]], "C_at_the_top": {"height_A": 0.82, "neighbours_A": {"Cu": [1.88, 1.89, 1.92, 2.0]}, "next_atom_beyond_those_A": 2.31, "Voronoi_volume_A3": 8.7, "Bader_charge_e": -0.94}, "top_over_its_two_ends_eV": {"r²SCAN": [0.7, 0.3]}, "top_over_the_lowest_form_eV": {"r²SCAN": 0.7}}, {"hop": 2, "between_forms": ["F", "B"], "atoms_that_move_A": [["C", 2.42], ["Cu", 1.01]], "C_at_the_top": {"height_A": 1.57, "neighbours_A": {"Cu": [1.87, 1.92, 1.93, 1.96, 2.04, 2.29]}, "next_atom_beyond_those_A": 2.8, "Voronoi_volume_A3": 8.7, "Bader_charge_e": -0.91}, "top_over_its_two_ends_eV": {"r²SCAN": [0.2, 0.94]}, "top_over_the_lowest_form_eV": {"r²SCAN": 1.31}}, {"hop": 3, "between_forms": ["G", "E"], "atoms_that_move_A": [["C", 2.27]], "C_at_the_top": {"height_A": 2.5, "neighbours_A": {"Cu": [1.88, 1.89, 2.1, 2.11, 2.26, 2.27, 2.37, 2.45]}, "next_atom_beyond_those_A": 2.94, "Voronoi_volume_A3": 8.4, "Bader_charge_e": -0.94}, "top_over_its_two_ends_eV": {"r²SCAN": [0.26, 0.42]}, "top_over_the_lowest_form_eV": {"r²SCAN": 1.42}}, {"hop": 4, "between_forms": ["D", "E"], "atoms_that_move_A": [["C", 2.59]], "C_at_the_top": {"height_A": 1.98, "neighbours_A": {"Cu": [1.9, 1.93, 1.97, 1.97, 1.98]}, "next_atom_beyond_those_A": 2.67, "Voronoi_volume_A3": 8.6, "Bader_charge_e": -0.89}, "top_over_its_two_ends_eV": {"r²SCAN": [0.7, 0.44]}, "top_over_the_lowest_form_eV": {"r²SCAN": 1.43}}, {"hop": 5, "between_forms": ["C", "D"], "atoms_that_move_A": [["C", 2.91]], "C_at_the_top": {"height_A": 0.97, "neighbours_A": {"Cu": [1.83, 1.83, 1.96, 2.01, 2.1, 2.23]}, "next_atom_beyond_those_A": 2.74, "Voronoi_volume_A3": 7.9, "Bader_charge_e": -0.96}, "top_over_its_two_ends_eV": {"r²SCAN": [1.08, 0.74]}, "top_over_the_lowest_form_eV": {"r²SCAN": 1.48}}], "lowest_route_along_[001]": {"hops_in_a_repeat": 2, "repeat_A": {"[001]": 3.58, "[1-40]": 0.0}, "highest_hop": 1, "migration_barrier_eV": {"r²SCAN": 0.7, "PBEsol": 0.71, "RPBE": 0.63}}, "lowest_route_along_[1-40]": {"hops_in_a_repeat": 6, "repeat_A": {"[001]": 5.36, "[1-40]": 7.37}, "highest_hop": 5, "migration_barrier_eV": {"r²SCAN": 1.48, "PBEsol": 1.49, "RPBE": 1.25}}}], "result": {"in the perfect crystal": {"carried_in_r²SCAN_by": "C as an interstitial", "activation_energy_eV": {"r²SCAN": 1.16, "PBEsol": 1.2, "RPBE": 1.06}}, "along [001]": {"carried_in_r²SCAN_by": "C as an interstitial", "activation_energy_eV": {"r²SCAN": 0.7, "PBEsol": 0.71, "RPBE": 0.63}}, "along [1-40]": {"carried_in_r²SCAN_by": "C as an interstitial", "activation_energy_eV": {"r²SCAN": 1.48, "PBEsol": 1.49, "RPBE": 1.25}}, "segregation_energy_eV_negative_if_bound": {"r²SCAN": -1.0, "PBEsol": -0.97, "RPBE": -0.75}, "easiest_top_over_the_lowest_state_in_the_perfect_crystal_eV": {"r²SCAN": -0.3, "PBEsol": -0.26, "RPBE": -0.12}, "easiest_direction_less_the_perfect_crystal_eV": {"r²SCAN": -0.46, "PBEsol": -0.48, "RPBE": -0.43}, "agreement": "The methods agree on the sign. In r²SCAN, PBEsol and RPBE the activation energy is lower along the boundary. They span 0.05 eV, or 10% of the largest.", "with_the_segregation_energy_counted": {"about": "That difference plus the segregation energy is the change in the activation energy of the flux of C, while it's dilute and in equilibrium with the perfect crystal. A strongly bound one soon fills its sites, and then gains less.", "easiest_direction_less_the_perfect_crystal_eV": {"r²SCAN": -1.46, "PBEsol": -1.46, "RPBE": -1.18}, "agreement": "The methods agree on the sign. In r²SCAN, PBEsol and RPBE that flux has a lower activation energy along the boundary. They span 0.28 eV, or 19% of the largest."}, "log10_rates": {"about": "The common logarithm of (kT/h) exp(−E/kT), per second, with that activation energy as E. The prefactor is assumed, and entropies and correlation are left out, so it may be off by a few powers of ten.", "at_100_C": {"easiest direction": {"r²SCAN": 3.4, "PBEsol": 3.3, "RPBE": 4.4, "spread": 1.1}, "perfect crystal": {"r²SCAN": -2.8, "PBEsol": -3.3, "RPBE": -1.4, "spread": 1.9}}, "at_400_C": {"easiest direction": {"r²SCAN": 7.9, "PBEsol": 7.8, "RPBE": 8.4, "spread": 0.6}, "perfect crystal": {"r²SCAN": 4.5, "PBEsol": 4.2, "RPBE": 5.2, "spread": 1.0}}}}, "structures": {"of": "C as an interstitial, at the boundary, relaxed in r²SCAN", "cell_A": [[5.3635, -7.3714, 0.0], [5.3635, 7.3714, 0.0], [0.0, 0.0, 23.923]], "boundary_at_z_A": 11.96, "symbols": "Cu Cu Cu Cu Cu Cu Cu Cu Cu Cu Cu Cu Cu Cu Cu Cu Cu Cu Cu Cu Cu Cu Cu Cu Cu Cu Cu Cu Cu Cu Cu Cu Cu Cu Cu Cu Cu Cu Cu Cu Cu Cu Cu Cu Cu Cu Cu Cu Cu Cu Cu Cu Cu Cu Cu Cu Cu Cu Cu Cu Cu Cu Cu Cu Cu Cu Cu Cu Cu Cu Cu Cu Cu Cu Cu Cu Cu Cu Cu Cu Cu Cu Cu Cu Cu Cu Cu Cu Cu Cu Cu Cu Cu Cu Cu Cu Cu Cu Cu Cu Cu Cu Cu Cu Cu Cu Cu Cu Cu Cu Cu Cu Cu Cu Cu Cu Cu Cu Cu Cu Cu Cu Cu Cu Cu Cu Cu Cu Cu Cu Cu Cu Cu Cu Cu Cu Cu Cu Cu Cu Cu Cu Cu Cu Cu Cu Cu Cu Cu Cu Cu Cu Cu Cu Cu Cu Cu Cu Cu Cu Cu Cu C", "lowest_form_A": [[1.79, 3.15, 0.0], [0.0, 5.0, 0.0], [1.79, 6.81, 0.0], [0.0, 1.58, 1.15], [0.0, 7.17, 1.53], [1.79, 5.32, 1.85], [1.79, 5.32, 22.07], [0.0, 7.17, 22.39], [0.0, 1.58, 22.77], [5.36, 3.15, 0.0], [3.58, 5.0, 0.0], [5.36, 6.81, 0.0], [3.58, 1.58, 1.15], [3.58, 7.17, 1.53], [5.36, 5.32, 1.85], [5.36, 5.32, 22.07], [3.58, 7.17, 22.39], [3.58, 1.58, 22.77], [8.94, 3.15, 0.0], [7.15, 5.0, 0.0], [8.94, 6.81, 0.0], [7.15, 1.58, 1.15], [7.15, 7.17, 1.53], [8.94, 5.32, 1.85], [8.94, 5.32, 22.07], [7.15, 7.17, 22.39], [7.15, 1.58, 22.77], [0.0, 3.71, 2.19], [1.79, 2.01, 2.73], [0.0, 0.19, 3.2], [0.0, 5.82, 3.61], [1.79, 4.12, 4.02], [0.0, 2.4, 4.43], [1.79, 0.65, 4.89], [1.79, 6.27, 5.35], [0.0, 4.55, 5.77], [1.79, 2.83, 6.18], [0.01, 1.1, 6.6], [0.0, 6.72, 7.05], [1.8, 4.96, 7.53], [0.01, 3.25, 7.93], [1.8, 1.56, 8.35], [1.8, 7.19, 8.73], [-0.01, 5.38, 9.19], [1.8, 3.65, 9.8], [-0.01, 2.01, 10.08], [1.8, 0.2, 10.44], [1.8, 5.84, 10.76], [-0.16, 4.18, 12.04], [1.8, 2.3, 11.96], [-0.0, 0.55, 11.96], [1.79, 5.81, 13.13], [1.8, 0.21, 13.5], [-0.02, 2.01, 13.84], [1.8, 3.64, 14.14], [-0.02, 5.36, 14.72], [1.79, 7.16, 15.18], [1.8, 1.55, 15.58], [0.0, 3.24, 15.99], [1.8, 4.95, 16.39], [0.0, 6.71, 16.87], [0.01, 1.09, 17.33], [1.79, 2.82, 17.75], [0.01, 4.54, 18.15], [1.79, 6.27, 18.57], [1.79, 0.65, 19.04], [0.0, 2.4, 19.49], [1.79, 4.12, 19.9], [0.0, 5.82, 20.31], [0.0, 0.19, 20.72], [1.79, 2.01, 21.2], [0.0, 3.71, 21.73], [3.58, 3.71, 2.19], [5.36, 2.01, 2.73], [3.58, 0.19, 3.2], [3.58, 5.82, 3.61], [5.36, 4.12, 4.02], [3.57, 2.4, 4.43], [5.36, 0.65, 4.88], [5.37, 6.27, 5.34], [3.58, 4.55, 5.77], [5.36, 2.82, 6.17], [3.58, 1.1, 6.6], [3.59, 6.73, 7.04], [5.38, 4.96, 7.51], [3.58, 3.25, 7.93], [5.37, 1.55, 8.32], [5.38, 7.17, 8.74], [3.6, 5.38, 9.18], [5.38, 3.66, 9.76], [3.61, 2.01, 10.08], [5.37, 0.21, 10.41], [5.38, 5.79, 10.8], [3.75, 4.18, 12.07], [5.41, 2.33, 11.96], [3.6, 0.55, 11.96], [5.43, 5.79, 13.13], [5.37, 0.19, 13.5], [3.62, 2.01, 13.84], [5.4, 3.65, 14.16], [3.6, 5.36, 14.71], [5.37, 7.17, 15.18], [5.37, 1.54, 15.6], [3.59, 3.24, 15.99], [5.37, 4.96, 16.42], [3.58, 6.71, 16.87], [3.58, 1.09, 17.33], [5.37, 2.82, 17.75], [3.58, 4.54, 18.15], [5.37, 6.27, 18.58], [5.37, 0.65, 19.04], [3.58, 2.4, 19.49], [5.36, 4.12, 19.9], [3.58, 5.82, 20.31], [3.58, 0.19, 20.72], [5.36, 2.0, 21.19], [3.58, 3.71, 21.73], [7.15, 3.71, 2.19], [8.94, 2.01, 2.73], [7.15, 0.19, 3.2], [7.15, 5.82, 3.61], [8.94, 4.12, 4.02], [7.15, 2.41, 4.42], [8.94, 0.65, 4.88], [8.94, 6.27, 5.34], [7.16, 4.54, 5.77], [8.95, 2.82, 6.17], [7.16, 1.1, 6.59], [7.16, 6.72, 7.05], [8.94, 4.96, 7.51], [7.16, 3.24, 7.92], [8.95, 1.55, 8.32], [8.94, 7.17, 8.74], [7.16, 5.36, 9.2], [8.93, 3.65, 9.76], [7.16, 2.02, 10.09], [8.95, 0.21, 10.41], [8.94, 5.79, 10.8], [7.16, 4.21, 11.93], [8.91, 2.33, 11.96], [7.16, 0.56, 11.96], [8.9, 5.79, 13.12], [8.95, 0.19, 13.5], [7.16, 2.01, 13.84], [8.92, 3.65, 14.17], [7.16, 5.37, 14.75], [8.94, 7.17, 15.18], [8.94, 1.54, 15.59], [7.16, 3.24, 16.0], [8.94, 4.96, 16.42], [7.16, 6.73, 16.88], [7.16, 1.09, 17.32], [8.94, 2.82, 17.75], [7.16, 4.54, 18.15], [8.94, 6.27, 18.58], [8.94, 0.65, 19.04], [7.15, 2.4, 19.49], [8.94, 4.12, 19.9], [7.15, 5.82, 20.31], [7.15, 0.19, 20.72], [8.94, 2.0, 21.19], [7.15, 3.71, 21.73], [1.8, 4.25, 11.9]], "top_of_the_easiest_route_A": [[1.79, 3.15, 0.0], [0.0, 5.0, 0.0], [1.79, 6.81, 0.0], [0.0, 1.58, 1.15], [0.0, 7.17, 1.53], [1.79, 5.32, 1.85], [1.79, 5.32, 22.07], [0.0, 7.17, 22.39], [0.0, 1.58, 22.77], [5.36, 3.15, 0.0], [3.58, 5.0, 0.0], [5.36, 6.81, 0.0], [3.58, 1.58, 1.15], [3.58, 7.17, 1.53], [5.36, 5.32, 1.85], [5.36, 5.32, 22.07], [3.58, 7.17, 22.39], [3.58, 1.58, 22.77], [8.94, 3.15, 0.0], [7.15, 5.0, 0.0], [8.94, 6.81, 0.0], [7.15, 1.58, 1.15], [7.15, 7.17, 1.53], [8.94, 5.32, 1.85], [8.94, 5.32, 22.07], [7.15, 7.17, 22.39], [7.15, 1.58, 22.77], [0.01, 3.71, 2.18], [1.8, 2.01, 2.72], [0.01, 0.19, 3.19], [0.02, 5.82, 3.6], [1.81, 4.12, 4.01], [0.02, 2.4, 4.42], [1.81, 0.66, 4.87], [1.81, 6.26, 5.34], [0.03, 4.54, 5.76], [1.82, 2.82, 6.17], [0.02, 1.1, 6.58], [0.04, 6.7, 7.06], [1.82, 4.96, 7.51], [0.02, 3.24, 7.91], [1.83, 1.55, 8.3], [1.83, 7.12, 8.78], [0.03, 5.34, 9.25], [1.84, 3.63, 9.66], [0.02, 2.06, 10.09], [1.84, 0.29, 10.39], [1.88, 5.71, 10.83], [-0.13, 4.22, 11.75], [1.8, 2.48, 11.95], [0.05, 0.58, 11.95], [1.54, 5.81, 13.16], [1.81, 0.23, 13.5], [-0.07, 1.95, 13.86], [1.56, 3.63, 14.35], [-0.1, 5.43, 14.85], [1.77, 7.17, 15.18], [1.74, 1.52, 15.62], [-0.09, 3.23, 16.06], [1.77, 4.97, 16.44], [-0.02, 6.75, 16.91], [-0.03, 1.06, 17.33], [1.76, 2.82, 17.76], [-0.03, 4.56, 18.17], [1.78, 6.27, 18.59], [1.76, 0.65, 19.04], [-0.02, 2.4, 19.49], [1.77, 4.12, 19.91], [-0.01, 5.82, 20.32], [-0.01, 0.19, 20.72], [1.78, 2.01, 21.19], [-0.01, 3.71, 21.73], [3.58, 3.71, 2.19], [5.37, 2.01, 2.73], [3.59, 0.19, 3.2], [3.59, 5.82, 3.6], [5.38, 4.12, 4.02], [3.6, 2.4, 4.43], [5.39, 0.64, 4.88], [5.39, 6.28, 5.33], [3.61, 4.54, 5.76], [5.41, 2.82, 6.17], [3.62, 1.1, 6.58], [3.61, 6.71, 7.05], [5.42, 4.97, 7.48], [3.64, 3.24, 7.9], [5.43, 1.52, 8.33], [5.41, 7.2, 8.72], [3.67, 5.35, 9.2], [5.5, 3.67, 9.71], [3.67, 2.04, 10.06], [5.39, 0.15, 10.44], [5.54, 5.84, 10.75], [3.9, 4.21, 11.58], [5.47, 2.33, 11.94], [3.59, 0.61, 11.96], [5.43, 5.78, 13.08], [5.33, 0.29, 13.52], [3.54, 2.17, 13.8], [5.47, 3.64, 14.15], [3.52, 5.22, 14.54], [5.34, 7.11, 15.15], [5.35, 1.58, 15.59], [3.56, 3.23, 16.03], [5.34, 4.94, 16.36], [3.56, 6.67, 16.83], [3.56, 1.1, 17.34], [5.36, 2.82, 17.76], [3.57, 4.54, 18.16], [5.35, 6.26, 18.57], [5.36, 0.66, 19.06], [3.56, 2.4, 19.5], [5.35, 4.11, 19.91], [3.57, 5.81, 20.32], [3.56, 0.19, 20.73], [5.36, 2.01, 21.2], [3.57, 3.71, 21.74], [7.16, 3.71, 2.19], [8.94, 2.01, 2.72], [7.16, 0.19, 3.2], [7.17, 5.82, 3.6], [8.96, 4.12, 4.01], [7.17, 2.4, 4.43], [8.95, 0.64, 4.88], [8.97, 6.27, 5.33], [7.19, 4.54, 5.76], [8.96, 2.81, 6.16], [7.19, 1.08, 6.61], [7.19, 6.73, 7.02], [8.99, 4.97, 7.49], [7.2, 3.24, 7.91], [8.97, 1.53, 8.34], [8.99, 7.19, 8.72], [7.22, 5.41, 9.12], [8.93, 3.67, 9.77], [7.2, 1.98, 10.09], [8.99, 0.17, 10.43], [8.9, 5.84, 10.79], [7.22, 4.2, 11.98], [8.94, 2.31, 11.96], [7.17, 0.51, 11.96], [9.0, 5.82, 13.11], [8.94, 0.14, 13.48], [7.21, 2.0, 13.82], [8.95, 3.66, 14.16], [7.19, 5.38, 14.7], [8.92, 7.23, 15.18], [8.92, 1.5, 15.59], [7.17, 3.24, 16.0], [8.89, 4.98, 16.46], [7.13, 6.71, 16.87], [7.14, 1.09, 17.33], [8.91, 2.81, 17.78], [7.12, 4.54, 18.16], [8.91, 6.28, 18.6], [8.93, 0.63, 19.03], [7.14, 2.4, 19.51], [8.92, 4.12, 19.91], [7.14, 5.82, 20.32], [7.15, 0.19, 20.73], [8.94, 2.0, 21.19], [7.15, 3.71, 21.73], [2.46, 4.17, 12.78]]}, "run_times": ["search for forms and paths on the learned potential PET-MAD, 10 runs (108 to 163 atoms): 2 to 393 s each on 8 vCPUs (AMD EPYC).", "search for forms and paths on the learned potential PET-MAD (163 atoms): 2,164 s on 16 vCPUs (AMD EPYC).", "force constants on the learned potential PET-MAD, from which DFT's optimiser starts, 15 runs (162 to 163 atoms): 46 to 122 s each on 8 vCPUs (AMD EPYC, Intel Xeon).", "r²SCAN relaxations of forms, paths and saddles in the DFT code, 15 runs (162 to 163 atoms): 136 to 1,514 s each on 16 vCPUs (AMD EPYC 9755, Intel Xeon 6975P-C, Intel Xeon Platinum 8488C).", "r²SCAN single point, with a search for lower electronic states, in the DFT code, 15 runs (108 to 163 atoms): 371 to 1,824 s each on 16 vCPUs (AMD EPYC, AMD EPYC 9755, Intel Xeon, Intel Xeon 6975P-C).", "PBEsol stresses of the perfect crystal, for its lattice, in the DFT code (1 atoms): 4 s on 16 vCPUs (AMD EPYC).", "PBEsol single point, with a search for lower electronic states, in the DFT code, 2 runs (162 atoms): 859 to 889 s each on 16 vCPUs (AMD EPYC 9755, Intel Xeon 6975P-C).", "RPBE stresses of the perfect crystal, for its lattice, in the DFT code (1 atoms): 5 s on 16 vCPUs (AMD EPYC).", "RPBE single point, with a search for lower electronic states, in the DFT code, 2 runs (162 atoms): 520 to 852 s each on 16 vCPUs (Intel Xeon, Intel Xeon 6975P-C).", "r²SCAN relaxations of forms, paths and saddles in the DFT code (163 atoms): 16 s on one H100.", "PBEsol single point, with a search for lower electronic states, in the DFT code, 4 runs (163 atoms): 27 to 32 s each on one H100.", "RPBE single point, with a search for lower electronic states, in the DFT code, 5 runs (162 to 163 atoms): 29 to 34 s each on one H100.", "r²SCAN single point, with a search for lower electronic states, in the DFT code (162 atoms): 60 s on one H200.", "PBEsol single point, with a search for lower electronic states, in the DFT code (162 atoms): 30 s on one H200.", "r²SCAN relaxations of forms, paths and saddles in the DFT code, 3 runs (108 to 109 atoms): 204 to 756 s each on 8 vCPUs (AMD EPYC, Intel Xeon).", "r²SCAN single point, with a search for lower electronic states, in the DFT code, 3 runs (108 to 109 atoms): 36 to 45 s each on one H100.", "PBEsol single point, with a search for lower electronic states, in the DFT code, 4 runs (108 to 109 atoms): 364 to 705 s each on 8 vCPUs (AMD EPYC, AMD EPYC 9755, Intel Xeon).", "RPBE single point, with a search for lower electronic states, in the DFT code, 4 runs (108 to 109 atoms): 389 to 786 s each on 8 vCPUs (AMD EPYC, AMD EPYC 9755)."]}